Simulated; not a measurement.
{"material": "I4/mcm Ta₂Ni(110) on R-3m NaHF₂(01-12)", "family": "metals on semiconductors and insulators", "design": {"substrate": "NaHF2", "film": "Ta2Ni", "fit": 1}, "method": "One abrupt interface between two stoichiometric slabs in vacuum, at 0 K, with the film strained to the substrate. Indices are on the axes of each space group's standard setting. Each crystal was relaxed beforehand in r²SCAN+rVV10 in VASP. The learned potential PET-MAD ranked its faces and endings, and with D3 chose the arrangement, and but for magnetic metals and some other magnets set the film's thinning and inner displacements and each slab's far face, which DFT holds as they are. r²SCAN+rVV10 in our DFT code (PAW, 480 eV, dipole correction) relaxed up to 6 Å on each side of the interface, and the same atoms of each slab alone, for up to three pairs of endings. The values are those of the pair with the highest work of separation less the cost of its two cuts, which is the potential's less what the bare slabs gain in DFT. Band edges are those of the unstrained bulk crystals in HSE06, plus any spin–orbit shift from r²SCAN in VASP, lined up by the atoms' potentials in each slab's middle, and followed to the interface along any field there.", "check_against_measurements": {"summary": "The barriers were compared with published measurements on 249 pairs, whatever face was measured and with a pair's two barriers related by its measured gap, and were 0.45 eV off for electrons and 0.53 for holes (root mean square), with the largest misses on wide gaps. Their differences between two substrates under one metal beat predicting none, though for electrons only narrowly without the gaps of over 5 eV, but those between two metals on one substrate didn't: they were 0.44 eV off against 0.38, though 70% of those measured at 0.2 eV or more had the right sign. The works were compared with those of 62 pairs, mostly from liquid drops on ceramics or glass and then raised by 28% (the median by which the solid metals' calculated surface energies exceed their liquids' measured surface tensions), and were 0.76 J/m² too high on average, most of all on nitrides, SiC and diamond, and their differences were worse than predicting none (1.04 against 0.54 J/m²). The dipole is unchecked. Where two metals' barriers were calculated to differ by 0.65 eV or more, the measured difference was typically a third of that, so a ranking of metals is the calculation's, and may not hold in real contacts. The 25 electron barriers that were calculated at 0.6 eV or less, with 1.5 eV or more for holes, were 0.5 eV too low on average. About a fifth of the library was added after this comparison: most of its magnets, ordered alloys and semimetals, every crystal of over 24 atoms, and those with Pr, Nd or a noble gas. Eleven electron barriers with those metals, seven of them Cr's, were then 0.77 eV off, or 0.43 without Cr on BN, which was 2.2 eV too low. Three more were stopped unfinished.", "properties": {"electron barrier": {"bar": "missed, with an error in a change of substrate of 0.63 eV, against a bar of 0.40 and 1.31 for predicting no change", "least_change_taken_as_resolved": "0.65 eV"}, "hole barrier": {"bar": "missed, with an error in a change of substrate of 0.80 eV, against a bar of 0.40 and 1.71 for predicting no change", "least_change_taken_as_resolved": "0.8 eV"}}, "failed": {"a barrier's change between two metals on one substrate": "an error of 0.44 eV, against a bar of 0.40 and 0.38 for predicting no change", "work of separation": "an error in a change of 1.04 J/m², against a bar of 0.45 and 0.54 for predicting no change"}}, "known_limit": "Against measurements of liquid metals on crystals with a gap, this method's works of separation did worse than predicting no change. They are those of ideal, clean faces, and can be many times the measured ones, above all on diamond, SiC and nitrides. Our DFT code often warns that a k-mesh, which is shifted off Γ, lacks the crystal's symmetry. For 107 bulk crystals with that warning, the HSE06 gaps were within 0.1 eV of VASP's. Its effect on the slabs is untested.", "warnings": ["Nothing tests how far the two crystals would react in time, or whether this interface could be grown. Other faces, endings or oxygen contents can give very different values."], "caution": "Some of these results are doubtful; see the notes after them.", "substrate": {"formula": "NaHF2", "space_group": "R-3m", "lattice_lengths_A": [3.359, 3.359, 13.72], "face": "(01-12)", "cells_in_the_ending": 1, "outer_planes_before_relaxing": "F, NaH at 0.4 Å, F at 0.9 Å, F at 2.7 Å", "on_the_relaxed_bare_face": "each element's outermost atom lies at a depth of 0.0 Å for F, 0.4 Å for H and 0.5 Å for Na", "hse06_gap_eV": 9.41, "r2scan_rvv10_gap_without_spin_orbit_coupling_eV": 7.84, "spin_orbit_coupling_included": false, "bare_ionisation_energy_eV": 9.85, "bare_electron_affinity_eV": 0.44}, "film": {"formula": "Ta2Ni", "space_group": "I4/mcm", "lattice_lengths_A": [6.167, 6.167, 4.831], "face": "(110)", "cells_in_the_ending": 1, "outer_planes_before_relaxing": "Ta, Ni₂ at 0.8 Å, Ta at 1.6 Å, Ta₂ at 3.0 Å", "on_the_relaxed_bare_face": "each element's outermost atom lies at a depth of 0.0 Å for Ta and 0.5 Å for Ni", "note": "The lattice lengths are the unstrained crystal's, and the bare levels the strained film's.", "bare_work_function_eV": 4.05}, "fit": "4 cells of Ta₂Ni(110) on 5 of NaHF₂(01-12), with [1-1-1] along [01-1-1], in 83.4 Å² and 212 atoms; the film is strained by +1.3% and −2.3% in the plane and +1.0% along its normal", "values": {"electron_barrier_eV": 1.6, "hole_barrier_eV": 7.81, "work_of_separation_J_per_m2": 0.82, "shortest_distance_across_A": 2.15, "interface_dipole_eV": 2.01}, "standard_errors": {}, "definitions": {"electron_barrier_eV": "The substrate's conduction edge less the Fermi level.", "hole_barrier_eV": "The Fermi level less the substrate's valence edge.", "work_of_separation_J_per_m2": "The energy to part the interface into two relaxed slabs, with the film still strained.", "shortest_distance_across_A": "The shortest distance between an atom of the substrate and one of the film.", "interface_dipole_eV": "How far joining raises the film's levels against the substrate's, from where a common vacuum level puts them."}, "search": ["the learned potential PET-MAD, with D3's dispersion, relaxed 30 placings of 3 pairs of endings, and has a work of separation of 1.07 J/m² for this one", "NaHF₂ ends, before relaxing and in one cell of its face, in F, NaH at 0.4 Å, F at 0.9 Å, F at 2.7 Å", "Ta₂Ni ends, before relaxing and in one cell of its face, in Ta, Ni₂ at 0.8 Å, Ta at 1.6 Å, Ta₂ at 3.0 Å"], "other_endings": ["in the same DFT with Ta₂Ni ending in Ta₂, Ta at 1.4 Å, Ni₂ at 2.2 Å, Ta at 3.0 Å, which ranks 0.05 J/m² behind: electron barrier 1.87 eV, hole barrier 7.54 eV, dipole +1.68 eV and work of separation 0.75 J/m², with a bare work function of 3.99 eV for Ta₂Ni and Ta–F nearest across (its joined cell's furthest atom, of F, moved 1.05 Å)", "in the same DFT with Ta₂Ni ending in Ni₂, Ta at 0.8 Å, Ta₂ at 2.2 Å, which ranks 0.63 J/m² behind: electron barrier 2.87 eV, hole barrier 6.54 eV, dipole +1.09 eV and work of separation 0.39 J/m², with a bare work function of 4.40 eV for Ta₂Ni and Ni–F nearest across (its joined cell's furthest atom, of F, moved 0.29 Å)"], "bonding": "shortest distance across 2.15 Å (Ta–F, the film's atom first); contacts within 1.17 times their covalent radii and 0.7 Å of both atoms' shortest: Ta–F 6.0 per nm² at 2.15–2.39 Å, Ni–Na 4.8 per nm² at 3.03–3.38 Å, Ta–Na 1.2 per nm² at 3.75 Å", "structure": {"cell_A": [[0.0, 4.968, 0.0], [-16.796, 0.0, 0.0], [0.0, 0.0, 44.8]], "symbols": "F Na H F F Na H F F Na H F F Na H F F Na H F F Na H F F Na H F F Na H F F Na H F F Na H F F Na H F F Na H F F Na H F F Na H F F Na H F F Na H F F Na H F F Na H F F Na H F F Na H F F Na H F F Na H F F Na H F F Na H F F Na H F F Na H F F Na H F F Na H F F Na H F F Na H F F Na H F F Na H F F Na H F F Na H F F Na H F Ta Ta Ta Ni Ni Ta Ta Ta Ta Ni Ni Ta Ta Ta Ta Ni Ni Ta Ta Ta Ta Ni Ni Ta Ta Ta Ta Ni Ni Ta Ta Ta Ta Ni Ni Ta Ta Ta Ta Ni Ni Ta Ta Ta Ta Ni Ni Ta Ta Ta Ta Ni Ni Ta Ta Ta Ta Ni Ni Ta Ta Ta Ta Ni Ni Ta Ta Ta Ta Ni Ni Ta", "substrate_atoms": 140, "positions_from_the_learned_potential_A": [[-11.76, 1.58, 7.16], [-10.08, 2.96, 7.6], [-11.76, 0.56, 7.52], [-11.76, 4.42, 7.93], [-10.08, 2.78, 9.84], [-11.76, 4.23, 10.24], [-10.08, 1.74, 10.28], [-10.08, 0.69, 10.71], [-11.76, 3.95, 12.52], [-10.08, 0.42, 12.96], [-11.76, 2.91, 12.96], [-11.76, 1.86, 13.41], [-10.08, 0.12, 15.2], [-11.76, 1.56, 15.64], [-10.08, 4.04, 15.64], [-13.44, 3.0, 16.09], [-11.76, 1.26, 17.88], [-10.08, 2.7, 18.32], [-11.76, 0.21, 18.32], [-11.76, 4.13, 18.76], [-10.1, 2.42, 20.68], [-11.78, 3.97, 21.0], [-10.06, 1.41, 21.13], [-13.51, 0.35, 21.67], [-11.79, 3.92, 23.34], [-13.62, 0.4, 24.02], [-11.79, 3.03, 23.77], [-11.76, 1.74, 24.24], [-8.4, 1.58, 7.16], [-6.72, 2.96, 7.6], [-8.4, 0.56, 7.52], [-8.4, 4.42, 7.93], [-6.72, 2.78, 9.84], [-8.4, 4.23, 10.24], [-6.72, 1.74, 10.28], [-6.72, 0.69, 10.71], [-8.4, 3.95, 12.52], [-6.72, 0.42, 12.96], [-8.4, 2.91, 12.96], [-8.4, 1.86, 13.41], [-6.72, 0.12, 15.2], [-8.4, 1.56, 15.64], [-6.72, 4.04, 15.64], [-10.08, 3.0, 16.09], [-8.4, 1.26, 17.88], [-6.72, 2.7, 18.32], [-8.4, 0.21, 18.32], [-8.4, 4.13, 18.76], [-6.72, 2.42, 20.62], [-8.39, 3.9, 20.97], [-6.74, 1.4, 21.05], [-10.03, 0.33, 21.6], [-7.98, 4.14, 24.26], [-9.95, 0.38, 23.88], [-8.23, 2.86, 23.79], [-8.38, 2.03, 23.27], [-5.04, 1.58, 7.16], [-3.36, 2.96, 7.6], [-5.04, 0.56, 7.52], [-5.04, 4.42, 7.93], [-3.36, 2.78, 9.84], [-5.04, 4.23, 10.24], [-3.36, 1.74, 10.28], [-3.36, 0.69, 10.71], [-5.04, 3.95, 12.52], [-3.36, 0.42, 12.96], [-5.04, 2.91, 12.96], [-5.04, 1.86, 13.41], [-3.36, 0.12, 15.2], [-5.04, 1.56, 15.64], [-3.36, 4.04, 15.64], [-6.72, 3.0, 16.09], [-5.04, 1.26, 17.88], [-3.36, 2.7, 18.32], [-5.04, 0.21, 18.32], [-5.04, 4.13, 18.76], [-3.35, 2.45, 20.68], [-5.06, 3.92, 20.96], [-3.36, 1.42, 21.08], [-6.73, 0.35, 21.55], [-5.19, 3.72, 23.27], [-6.48, 0.75, 23.75], [-4.93, 2.86, 23.78], [-4.58, 1.73, 24.25], [-1.68, 1.58, 7.16], [-0.0, 2.96, 7.6], [-1.68, 0.56, 7.52], [-1.68, 4.42, 7.93], [-0.0, 2.78, 9.84], [-1.68, 4.23, 10.24], [-0.0, 1.74, 10.28], [-0.0, 0.69, 10.71], [-1.68, 3.95, 12.52], [-0.0, 0.42, 12.96], [-1.68, 2.91, 12.96], [-1.68, 1.86, 13.41], [-0.0, 0.12, 15.2], [-1.68, 1.56, 15.64], [-0.0, 4.04, 15.64], [-3.36, 3.0, 16.09], [-1.68, 1.26, 17.88], [-0.0, 2.7, 18.32], [-1.68, 0.21, 18.32], [-1.68, 4.13, 18.76], [-16.79, 2.44, 20.6], [-1.66, 3.93, 20.95], [-16.77, 1.41, 21.03], [-3.36, 0.34, 21.51], [-1.49, 3.74, 23.26], [-3.34, 4.9, 23.69], [-1.78, 2.89, 23.78], [-2.16, 1.79, 24.24], [-15.12, 1.58, 7.16], [-13.44, 2.96, 7.6], [-15.12, 0.56, 7.52], [-15.12, 4.42, 7.93], [-13.44, 2.78, 9.84], [-15.12, 4.23, 10.24], [-13.44, 1.74, 10.28], [-13.44, 0.69, 10.71], [-15.12, 3.95, 12.52], [-13.44, 0.42, 12.96], [-15.12, 2.91, 12.96], [-15.12, 1.86, 13.41], [-13.44, 0.12, 15.2], [-15.12, 1.56, 15.64], [-13.44, 4.04, 15.64], [-16.8, 3.0, 16.09], [-15.12, 1.26, 17.88], [-13.44, 2.7, 18.32], [-15.12, 0.21, 18.32], [-15.12, 4.13, 18.76], [-13.42, 2.4, 20.69], [-15.11, 3.9, 20.98], [-13.47, 1.4, 21.17], [-16.78, 0.36, 21.51], [-15.6, 4.21, 24.26], [-0.24, 0.83, 23.7], [-15.28, 2.92, 23.78], [-15.11, 2.1, 23.26], [-8.21, 0.41, 37.64], [-6.94, 3.08, 37.64], [-9.67, 2.98, 36.63], [-9.68, 0.5, 35.59], [-11.77, 4.22, 35.58], [-7.58, 4.22, 34.86], [-10.34, 4.17, 33.42], [-9.02, 1.79, 33.42], [-7.58, 4.22, 32.07], [-11.78, 4.22, 31.26], [-9.68, 0.5, 31.25], [-9.68, 2.98, 30.48], [-8.24, 0.45, 29.1], [-6.9, 3.02, 29.08], [-9.68, 2.98, 27.79], [-5.5, 3.0, 26.87], [-7.58, 1.7, 26.85], [-7.65, 4.18, 26.34], [-12.41, 2.89, 37.64], [-11.14, 0.59, 37.64], [-13.87, 0.5, 36.63], [-13.87, 2.98, 35.59], [-15.97, 1.74, 35.58], [-11.78, 1.74, 34.86], [-14.54, 1.69, 33.42], [-13.21, 4.28, 33.42], [-11.78, 1.74, 32.07], [-15.98, 1.74, 31.26], [-13.88, 2.98, 31.25], [-13.88, 0.5, 30.47], [-12.45, 2.94, 29.09], [-11.11, 0.55, 29.1], [-13.87, 0.5, 27.75], [-9.69, 0.51, 26.9], [-11.77, 4.24, 26.86], [-11.75, 1.76, 26.34], [-16.61, 0.41, 37.64], [-15.33, 3.08, 37.64], [-1.28, 2.98, 36.63], [-1.28, 0.5, 35.59], [-3.38, 4.22, 35.58], [-15.98, 4.22, 34.86], [-1.94, 4.17, 33.42], [-0.62, 1.79, 33.42], [-15.98, 4.22, 32.07], [-3.38, 4.22, 31.26], [-1.28, 0.5, 31.25], [-1.29, 2.98, 30.47], [-16.65, 0.46, 29.08], [-15.31, 3.02, 29.09], [-1.29, 2.98, 27.75], [-13.85, 2.97, 26.87], [-15.98, 1.73, 26.84], [-15.93, 4.2, 26.34], [-4.02, 2.89, 37.64], [-2.74, 0.59, 37.64], [-5.48, 0.5, 36.63], [-5.48, 2.98, 35.59], [-7.58, 1.74, 35.58], [-3.38, 1.74, 34.86], [-6.14, 1.69, 33.42], [-4.82, 4.28, 33.42], [-3.38, 1.74, 32.07], [-7.58, 1.74, 31.26], [-5.48, 2.98, 31.25], [-5.47, 0.5, 30.46], [-4.04, 2.95, 29.05], [-2.72, 0.55, 29.05], [-5.48, 0.5, 27.73], [-1.27, 0.48, 26.86], [-3.39, 4.25, 26.79], [-3.37, 1.79, 26.19]], "relaxed_positions_A": [[-11.76, 1.58, 7.16], [-10.08, 2.96, 7.6], [-11.76, 0.56, 7.52], [-11.76, 4.42, 7.93], [-10.08, 2.78, 9.84], [-11.76, 4.23, 10.24], [-10.08, 1.74, 10.28], [-10.08, 0.69, 10.71], [-11.76, 3.95, 12.52], [-10.08, 0.42, 12.96], [-11.76, 2.91, 12.96], [-11.76, 1.86, 13.41], [-10.08, 0.12, 15.2], [-11.76, 1.56, 15.64], [-10.08, 4.04, 15.64], [-13.44, 3.0, 16.09], [-11.76, 1.26, 17.88], [-10.08, 2.7, 18.32], [-11.76, 0.21, 18.32], [-11.76, 4.13, 18.76], [-10.11, 2.39, 20.6], [-11.77, 3.93, 21.02], [-10.04, 1.36, 21.07], [-13.52, 0.33, 21.6], [-11.77, 3.93, 23.27], [-13.61, 0.44, 24.01], [-11.77, 3.03, 23.72], [-11.75, 1.77, 24.19], [-8.4, 1.58, 7.16], [-6.72, 2.96, 7.6], [-8.4, 0.56, 7.52], [-8.4, 4.42, 7.93], [-6.72, 2.78, 9.84], [-8.4, 4.23, 10.24], [-6.72, 1.74, 10.28], [-6.72, 0.69, 10.71], [-8.4, 3.95, 12.52], [-6.72, 0.42, 12.96], [-8.4, 2.91, 12.96], [-8.4, 1.86, 13.41], [-6.72, 0.12, 15.2], [-8.4, 1.56, 15.64], [-6.72, 4.04, 15.64], [-10.08, 3.0, 16.09], [-8.4, 1.26, 17.88], [-6.72, 2.7, 18.32], [-8.4, 0.21, 18.32], [-8.4, 4.13, 18.76], [-6.7, 2.4, 20.54], [-8.38, 3.78, 21.07], [-6.74, 1.35, 21.01], [-10.0, 0.31, 21.54], [-8.01, 4.17, 24.19], [-9.93, 0.43, 23.88], [-8.22, 2.92, 23.66], [-8.36, 2.12, 23.07], [-5.04, 1.58, 7.16], [-3.36, 2.96, 7.6], [-5.04, 0.56, 7.52], [-5.04, 4.42, 7.93], [-3.36, 2.78, 9.84], [-5.04, 4.23, 10.24], [-3.36, 1.74, 10.28], [-3.36, 0.69, 10.71], [-5.04, 3.95, 12.52], [-3.36, 0.42, 12.96], [-5.04, 2.91, 12.96], [-5.04, 1.86, 13.41], [-3.36, 0.12, 15.2], [-5.04, 1.56, 15.64], [-3.36, 4.04, 15.64], [-6.72, 3.0, 16.09], [-5.04, 1.26, 17.88], [-3.36, 2.7, 18.32], [-5.04, 0.21, 18.32], [-5.04, 4.13, 18.76], [-3.36, 2.44, 20.6], [-5.06, 3.89, 20.98], [-3.36, 1.39, 21.04], [-6.74, 0.34, 21.49], [-5.2, 3.75, 23.2], [-6.5, 0.77, 23.78], [-4.91, 2.85, 23.72], [-4.6, 1.77, 24.17], [-1.68, 1.58, 7.16], [-0.0, 2.96, 7.6], [-1.68, 0.56, 7.52], [-1.68, 4.42, 7.93], [-0.0, 2.78, 9.84], [-1.68, 4.23, 10.24], [-0.0, 1.74, 10.28], [-0.0, 0.69, 10.71], [-1.68, 3.95, 12.52], [0.0, 0.42, 12.96], [-1.68, 2.91, 12.96], [-1.68, 1.86, 13.41], [0.0, 0.12, 15.2], [-1.68, 1.56, 15.64], [0.0, 4.04, 15.64], [-3.36, 3.0, 16.09], [-1.68, 1.26, 17.88], [0.0, 2.7, 18.32], [-1.68, 0.21, 18.32], [-1.68, 4.13, 18.76], [-16.82, 2.41, 20.54], [-1.66, 3.89, 20.98], [-16.78, 1.36, 20.99], [-3.36, 0.34, 21.47], [-1.51, 3.76, 23.21], [-3.36, 4.91, 23.73], [-1.8, 2.88, 23.73], [-2.15, 1.8, 24.19], [-15.12, 1.58, 7.16], [-13.44, 2.96, 7.6], [-15.12, 0.56, 7.52], [-15.12, 4.42, 7.93], [-13.44, 2.78, 9.84], [-15.12, 4.23, 10.24], [-13.44, 1.74, 10.28], [-13.44, 0.69, 10.71], [-15.12, 3.95, 12.52], [-13.44, 0.42, 12.96], [-15.12, 2.91, 12.96], [-15.12, 1.86, 13.41], [-13.44, 0.12, 15.2], [-15.12, 1.56, 15.64], [-13.44, 4.04, 15.64], [-16.8, 3.0, 16.09], [-15.12, 1.26, 17.88], [-13.44, 2.7, 18.32], [-15.12, 0.21, 18.32], [-15.12, 4.13, 18.76], [-13.41, 2.39, 20.6], [-15.13, 3.79, 21.08], [-13.49, 1.36, 21.11], [-16.77, 0.34, 21.47], [-15.56, 4.21, 24.2], [-0.23, 0.83, 23.73], [-15.33, 2.99, 23.65], [-15.17, 2.19, 23.09], [-8.21, 0.41, 37.68], [-6.93, 3.08, 37.69], [-9.67, 2.99, 36.67], [-9.67, 0.5, 35.63], [-11.77, 4.23, 35.62], [-7.57, 4.23, 34.9], [-10.33, 4.18, 33.47], [-9.01, 1.8, 33.46], [-7.57, 4.23, 32.11], [-11.77, 4.23, 31.31], [-9.67, 0.51, 31.3], [-9.67, 2.99, 30.53], [-8.23, 0.45, 29.12], [-6.9, 3.03, 29.09], [-9.68, 3.0, 27.79], [-5.49, 3.01, 26.85], [-7.58, 1.72, 26.83], [-7.65, 4.19, 26.32], [-12.41, 2.9, 37.68], [-11.13, 0.6, 37.69], [-13.87, 0.5, 36.67], [-13.87, 2.99, 35.63], [-15.97, 1.75, 35.62], [-11.77, 1.74, 34.9], [-14.53, 1.7, 33.47], [-13.21, 4.28, 33.46], [-11.77, 1.75, 32.11], [-15.97, 1.75, 31.31], [-13.87, 2.99, 31.3], [-13.87, 0.51, 30.51], [-12.44, 2.95, 29.11], [-11.11, 0.55, 29.12], [-13.86, 0.5, 27.76], [-9.69, 0.52, 26.9], [-11.77, 4.25, 26.85], [-11.75, 1.78, 26.33], [-16.6, 0.41, 37.68], [-15.33, 3.08, 37.69], [-1.27, 2.99, 36.67], [-1.27, 0.5, 35.63], [-3.37, 4.23, 35.62], [-15.97, 4.23, 34.9], [-1.93, 4.18, 33.47], [-0.61, 1.8, 33.46], [-15.97, 4.23, 32.11], [-3.37, 4.23, 31.31], [-1.27, 0.51, 31.3], [-1.28, 2.99, 30.51], [-16.63, 0.46, 29.09], [-15.31, 3.03, 29.11], [-1.27, 2.98, 27.74], [-13.85, 2.97, 26.88], [-15.96, 1.72, 26.83], [-15.92, 4.19, 26.33], [-4.01, 2.9, 37.68], [-2.73, 0.6, 37.69], [-5.47, 0.5, 36.67], [-5.47, 2.99, 35.63], [-7.57, 1.75, 35.62], [-3.37, 1.74, 34.9], [-6.13, 1.7, 33.47], [-4.81, 4.28, 33.46], [-3.37, 1.75, 32.11], [-7.57, 1.75, 31.31], [-5.47, 2.99, 31.3], [-5.47, 0.51, 30.49], [-4.03, 2.95, 29.06], [-2.71, 0.56, 29.06], [-5.48, 0.51, 27.71], [-1.26, 0.49, 26.85], [-3.37, 4.26, 26.8], [-3.36, 1.81, 26.22]], "largest_force_eV_per_A": 0.184}, "notes_on_the_results": {"warnings": ["The joined cell has rearranged, moving an atom of F in NaHF₂ by 1.3 Å, and another search could end elsewhere."]}, "run_times": ["structure search with the learned potential PET-MAD and D3 (212 atoms): 684 s on 16 vCPUs (AMD EPYC).", "r²SCAN+rVV10 potentials and edges of a bulk crystal in our DFT code (4 atoms): 4 s on 16 vCPUs (AMD EPYC).", "HSE06 band edges of a bulk crystal in our DFT code (4 atoms): 9 s on 16 vCPUs (Intel Xeon).", "r²SCAN+rVV10 relaxation of a slab in our DFT code, 7 runs (72 to 212 atoms): 79 to 1,921 s each on 16 vCPUs (AMD EPYC, Intel Xeon).", "r²SCAN+rVV10 single point of a slab in our DFT code, 3 runs (212 atoms): 266 to 307 s each on 60 vCPUs (Intel Xeon).", "r²SCAN+rVV10 single point of a slab in our DFT code, 4 runs (72 to 140 atoms): 57 to 304 s each on 16 vCPUs (AMD EPYC, Intel Xeon)."]}